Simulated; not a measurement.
{"formula": "CaYBi", "space_group": "I4/mmm", "property": "orbital make-up of the electronic states", "method": {"name": "r²SCAN+rVV10, with Löwdin's projections of the states", "program": "our DFT code", "known_error": "In our tests on 61 crystals, our DFT code and VASP agreed within 0.05 eV on a centre and 1 point on a share nine times in ten, but another choice of orbitals often changes a share by 10 to 60% of itself, and typically moves a centre by 0.1 eV, or by 0.3 for an early metal's d and 0.7 for a metal's p."}, "notes": ["Our DFT code projects the states on free atoms' orbitals, made orthogonal by Löwdin's method, and our own script averages over energy, so counts and shares are approximate.", "A shell's centre is the mean energy of the middle 80% of its filled states, over all its element's atoms, and its marks are the means around their 10% and 90% points. Its count includes its share of the bonds, so a formally empty shell has one too.", "Energies are from the Fermi level, and states are counted down to −17 eV. A shell may have gaps between its marks, so its centre is a mean and needn't be a level. Weight in a distant band can pull a mark far out, and the centre too.", "Densities of states are of both spins, and are converged to about 5%, except beside narrow peaks and in dips. Those at the Fermi level are averaged over about 0.1 eV, so beside a steep edge they take in its tail.", "The rest of the states lies in shells that aren't named, such as most elements' outer s, or in no orbital, as between the atoms. Most metals' empty p shells aren't projected on, so their neighbours' counts and shares take in part of that weight.", "The empty d shell of Ca is projected on for the shares, and not for the counts.", "The d shells of Ca and Y are wide enough to take in part of the neighbours' states, so their weight in the filled states and at the Fermi level can be too high.", "These states are calculated without spin–orbit coupling, which would split Bi 6p.", "The remaining notes are on the crystal's structure and ground state.", "r²SCAN+rVV10 can give a metal moments that are too large, or that the real one lacks, and can choose the wrong order."], "caution": "The crystal's structure or ground state is in some doubt; see the notes after the results.", "structure": {"cell": {"a": 4.744, "c": 16.9}, "sites": [["Ca", "4e", 0, 0, 0.1729], ["Y", "4c", 0, 0.5, 0], ["Bi", "4e", 0, 0, 0.3646]], "relaxed_in": "r²SCAN+rVV10", "starting_structure": "a guess, made by putting other elements into a structure that a learned potential had relaxed, and scaling its cell"}, "values": {"filled_shells": {"Y 4d": {"electrons_per_atom": 2.2, "centre_eV": -1.64, "lower_mark_eV": -5.3, "upper_mark_eV": -0.3}, "Bi 6s": {"electrons_per_atom": 1.7, "centre_eV": -11.38, "lower_mark_eV": -11.6, "upper_mark_eV": -10.7}, "Bi 6p": {"electrons_per_atom": 4.4, "centre_eV": -2.91, "lower_mark_eV": -4.1, "upper_mark_eV": -1.9}}, "states_at_the_fermi_level_per_eV_per_atom": 0.42, "mean_states_per_eV_per_atom_in_ranges_from_the_fermi_level": {"−1.5 to 0 eV": 0.42, "−0.3 to 0 eV": 0.42, "0 to 0.3 eV": 0.55, "0 to 1.5 eV": 0.85}, "shares_at_the_fermi_level_percent": {"Y 4d": 67, "Ca 3d": 18, "Bi 6p": 6, "the rest": 10}, "states_at_the_fermi_level_per_eV_per_atom_of_its_element": {"Ca 3d": 0.22, "Y 4d": 0.84, "Bi 6s": 0.005, "Bi 6p": 0.07}}, "ground_state": {"method": "r²SCAN+rVV10", "program": "our DFT code", "energy_above_hull_meV_per_atom": 25, "magnetic_order": "ferromagnetic", "kind_of_order_is_decided_in_this_method": false}, "notes_on_the_results": {"notes": ["Within 1.5 eV of the Fermi level the density of states, per eV and atom and averaged over about 0.1 eV, is highest (1.09) at +0.70 eV. Within 1.5 eV of the Fermi level it is lowest (0.21) at −1.40 eV.", "The remaining notes are on the crystal's structure and ground state.", "The magnetic order is undecided, since the lowest states are too close to rank with confidence."]}, "run_times": {"this_property": ["Our DFT code, r²SCAN+rVV10 single point with density of states, 2 runs (6 atoms, 8×8×8 k-mesh, 15×15×15 k-mesh for the density of states, spin-polarised): 50 to 52 s each on 16 vCPUs (AMD EPYC).", "Of these, the runs added for the analysis of the shells (methods run: r²SCAN+rVV10) used 13 vCPU-minutes.", "Of these, the runs added for the analysis of the Fermi level (methods run: r²SCAN+rVV10) used 14 vCPU-minutes.", "A calculation may also rest on runs that weren't added for it."]}}